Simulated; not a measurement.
{"reaction": "OsO4 + NH3 → OsO2(NH2O)(OH)", "what": "[3+2] addition in the gas: the H–NH2 bond of NH3 splits between two oxo ligands, which reduces the Os.", "about": "One reaction of two uncharged molecules in the gas. The first is a precursor for atomic layer or chemical vapour deposition, a fragment of one or the product of its earlier exchanges, and the other a co-reactant, etchant, by-product or radical that it may meet. Such reactions run where doses overlap, and are only analogues of those on a surface. The reaction was listed by rule, so the same pair may react faster in another way, and its molecules may never have been made. Each is taken as a monomer, though some, such as BH3 and many of Al's, dimerise. Formulas show which atoms are joined, and no multiple bonds.", "method": {"program": "PySCF 2.15.1, in Gaussian basis sets with density fitting. Elements beyond Kr have scalar-relativistic core potentials, and lighter ones no relativity.", "search": "The learned potential OrbMol-v2 searched each molecule's shapes, conformers and spins. It sought the path from random guesses with the bonds half made, and by drawing the free molecules together, and followed each saddle down on both sides. Isomers of one complex are taken to interconvert freely.", "structures": "The lowest few forms of each molecule and the lowest path's saddles were relaxed in ωB97X-D3(BJ), in def2-TZVP with def2-SVP on C and H. So were that path's intermediates, and the reactants' complex and the deepest one where the potential binds them by over 34 kJ/mol, in one whole spin. That functional also gave the harmonic vibrations (by finite differences), the dipoles, the Mayer bond orders and the Hirshfeld charges, whose free atoms are spherical, spin-restricted Hartree–Fock ones.", "energies": "Single points on those structures in def2-TZVPD, with no counterpoise correction. ωB97M-V is the main method, and each molecule has the spin that is lowest in it. Open shells are unrestricted, and so is a singlet saddle, pair's complex or molecule with a partly filled d shell, where ωB97X-D3(BJ) finds that lower. Those states were tested for stability only in that functional, from which the others start. The d⁰ molecules of Cr, Ru and Os were tested too, unless a doubt says otherwise, but are taken as open shells only where all four functionals prefer that by 8 kJ/mol or more, since exact exchange favours it. Other singlet molecules are restricted and untested. r²SCAN has no exact exchange, and usually puts barriers too low. Spin–orbit coupling is left out, but for the levels of free O, OH and halogen atoms, which are from separate first-order PBE0 runs in our DFT code.", "CCSD(T)": "On restricted Hartree–Fock orbitals with a frozen core, in def2-TZVPP, plus MP2's change on going to def2-QZVPP. It isn't extrapolated to a complete basis. Transition metals' outer s and p shells, and the d shells of Ga to Br and In to I, are correlated in these valence bases with no counterpoise correction, which overbinds their saddles and complexes (by up to 26 kJ/mol, or 39%, in a few tests in MP2).", "thermal_terms": "Ideal gases at 1 bar, of rigid rotors with unscaled harmonic vibrations, each in one conformer. The entropy of modes under about 100 cm⁻¹ is damped by Grimme's formula. All the methods share these terms.", "rates": "Transition-state theory from the free reactants over each saddle, with Eckart's tunnelling. That is in series with their meeting, as hard spheres 5 Å across, and with the products' parting, by detailed balance with such a meeting (or for a single product, with its falling apart at kT/h). They're forward rates, in the limit of high pressure, with any complex in a steady state. An error of 10 kJ/mol changes one eightfold at 300 °C. The shared entropies' error can be tenfold too, and isn't in the spread."}, "known_errors": ["Against measurements on small molecules, ωB97M-V missed three of our five marks. Its reaction enthalpies are off by 7 kJ/mol on average (8%) in 27 cases with no transition metal, which passed, and by 20 (24%) in 14 with one, which missed. Its 16 rates of abstraction are off threefold on average, which passed. Its 12 other rates are off twentyfold, and their changes between like cases by 106%, which missed. The worst are its only two of transition metals: Ti(NMe2)4 with NH3 is ten million times too slow, for no known reason, and Fe(CO)4 with H2, which changes spin, 20,000 times too fast. Its 20 activation energies are off by 7 kJ/mol (42%), which missed. In that order CCSD(T), which lacks that Ti case, is off by 6%, 16%, elevenfold, eightfold and 21%. Four more cases have no calculated rate. Nearly all the rates are of silanes and germanes, and none is of Mo, W, Ru, Rh or Ir, nor of an exchange between centres, a silylation, an addition to an oxo or a transfer of O.", "In 47 random cases with a rate, most of them small, a separate search from other random starts gave one over ten times higher in 1 (2%), by 300,000 times, and over ten times lower in 2.", "DFT refines only the potential's lowest saddle for a stage, unless that fails. "], "molecules": {"OsO4": {"spin": "singlet", "charges_e": ["Os +0.97"], "dipole_D": 0.0, "symmetry_number": 12}, "NH3": {"spin": "singlet", "reacting_bonds": ["H–N 1.01 Å, order 1.00"], "dipole_D": 1.7, "symmetry_number": 3}, "OsO2(NH2O)(OH)": {"spin": "singlet", "reacting_bonds": ["H–O 0.97 Å, order 0.95", "N–O 1.42 Å, order 0.98"], "charges_e": ["Os +0.74", "N -0.16"], "dipole_D": 3.96, "symmetry_number": 1}}, "the_parted_bond_in_the_product": "H–N 3.53 Å, order 0.00", "reaction_enthalpy_at_298_K_kJ_mol": {"ωB97M-V": 48.2, "PW6B95-D3(BJ)": 81.7, "PBE0-D3(BJ)": 85.1, "r²SCAN-D4": 141.2, "CCSD(T)": 117.0, "range": "93.0 kJ/mol, 98% of their mean size", "signs": "agree"}, "of_which_zero_point_kJ_mol": 12.1, "reaction_entropy_at_298_K_J_mol_K": -121.3, "ωB97M-V_reaction_free_energy_at_1_bar_kJ_mol": {"100 °C": 93.5, "200 °C": 105.7, "300 °C": 117.7, "400 °C": 129.5}, "paths": [{"whole_spin": "singlet", "tries": 240, "path": "The lowest found. A lower one may exist.", "stages": [{"saddle_between": "the reactants' complex and the product, by descents in DFT", "imaginary_mode_cm-1": "850i", "enthalpy_over_the_free_reactants_at_298_K_kJ_mol": {"ωB97M-V": 153.9, "PW6B95-D3(BJ)": 151.7, "PBE0-D3(BJ)": 144.7, "r²SCAN-D4": 147.4, "CCSD(T)": 163.1, "range": "18.4 kJ/mol, 12% of their mean size", "signs": "agree"}, "of_which_zero_point_kJ_mol": 3.0, "entropy_at_298_K_J_mol_K": -137.3, "parting": ["H–N 1.09 Å, order 0.79"], "forming": ["H–O 1.46 Å, order 0.23", "N–O 1.76 Å, order 0.55"], "other_bonds_between_the_two": ["Os–N 2.98 Å, order 0.23"], "charge_on_the_first_reactants_atoms_e": -0.34, "structure_Å": "Os 0.00 0.00 0.00; O -0.67 1.46 0.51; O 1.45 0.01 -0.87; O -0.03 -1.26 1.29; O -1.23 -0.96 -0.86; N -1.14 -2.58 0.96; H -0.51 -3.37 0.96; H -1.75 -2.53 1.77; H -1.43 -2.10 0.02"}]}], "rates": {"°C": [100, 200, 300, 400], "log10_rate_constant_cm3_per_molecule_and_s": {"ωB97M-V": [-34.9, -30.3, -27.2, -25.0], "PW6B95-D3(BJ)": [-34.6, -30.0, -27.0, -24.8], "PBE0-D3(BJ)": [-33.6, -29.2, -26.3, -24.2], "r²SCAN-D4": [-34.1, -29.6, -26.6, -24.5], "CCSD(T)": [-36.2, -31.3, -28.0, -25.7], "range": [2.6, 2.1, 1.7, 1.5]}, "ωB97M-V_log10_chance_per_collision": [-25.7, -21.0, -18.0, -15.8], "ωB97M-V_limited_at_300_°C_by": "a saddle", "ωB97M-V_tunnelling_factor_at_the_highest_saddle": [1.6, 1.3, 1.2, 1.2]}, "doubts": ["A single product has to lose its energy in collisions, so at a reactor's low pressure the rate can be far lower, or the product may fall apart in another way."], "run_times": ["search over shapes, conformers and spins, with the learned potential OrbMol-v2, 3 runs (4 to 9 atoms): 12 to 54 s each on 4 vCPUs (AMD EPYC).", "ωB97X-D3(BJ) relaxations and vibrations, and single points in four functionals, in PySCF, 3 runs (5 to 9 atoms): 267 to 1,652 s each on 8 vCPUs (AMD EPYC, Intel Xeon).", "ωB97X-D3(BJ) relaxations and vibrations, and single points in four functionals, in PySCF (4 atoms): 16 s on 4 vCPUs (AMD EPYC).", "search for a reaction's path, with the learned potential OrbMol-v2, 2 runs (9 atoms): 293 to 354 s each on 16 vCPUs (AMD EPYC, Intel Xeon).", "ωB97X-D3(BJ) saddle search and vibrations, and single points in four functionals, in PySCF (9 atoms): 813 s on 8 vCPUs (Intel Xeon).", "CCSD(T) in a triple-zeta basis, and MP2 in that and a quadruple-zeta one, in PySCF, 2 runs (9 atoms): 682 to 1,016 s each on 16 vCPUs (AMD EPYC).", "CCSD(T) in a triple-zeta basis, and MP2 in that and a quadruple-zeta one, in PySCF (5 atoms): 226 s on 8 vCPUs (Intel Xeon).", "CCSD(T) in a triple-zeta basis, and MP2 in that and a quadruple-zeta one, in PySCF (4 atoms): 8 s on 4 vCPUs (AMD EPYC).", "ωB97X-D3(BJ) relaxations and vibrations, and single points in four functionals, in PySCF (9 atoms): 293 s on 16 vCPUs (Intel Xeon)."]}